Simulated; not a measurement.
{"material": "Ia-3 Dy₂O₃(110) on F-43m GaN(110)", "family": "junctions of semiconductors and insulators", "design": {"substrate": "GaN F-43m", "film": "Dy2O3", "fit": 1}, "method": "One abrupt interface between two stoichiometric slabs in vacuum, at 0 K, with the film strained to the substrate. Indices are on the axes of each space group's standard setting. Each crystal was relaxed beforehand in r²SCAN+rVV10 in VASP. The learned potential PET-MAD ranked its faces and endings, and with D3 chose the arrangement, and but for magnetic metals and some other magnets set the film's thinning and inner displacements and each slab's far face, which DFT holds as they are. r²SCAN+rVV10 in our DFT code (PAW, 480 eV, dipole correction) relaxed up to 6 Å on each side of the interface, and the same atoms of each slab alone, for up to three pairs of endings. The values are those of the pair with the highest work of separation less the cost of its two cuts, which is the potential's less what the bare slabs gain in DFT. Band edges are those of the unstrained bulk crystals in HSE06, plus any spin–orbit shift from r²SCAN in VASP, lined up by the atoms' potentials in each slab's middle, and followed to the interface along any field there.", "check_against_measurements": {"summary": "The valence offsets were compared with published measurements on 103 pairs, whatever face was measured, and the conduction offsets on 40, many of them derived from measured gaps. They were 0.91 and 0.93 eV off (root mean square). Half of the valence offsets were within 0.38 eV, but 19 missed by over 1 eV, and the worst by 3.9 eV. Sorted afterwards, those with a face that is said to be made neutral by a partly filled plane, or with a warning of a field, did no better than predicting no change, and those with a gap of over 6 eV were about 1.2 eV off. The work and the dipole are unchecked. About a fifth of the library was added after this comparison: most of its magnets, ordered alloys and semimetals, every crystal of over 24 atoms, and those with Pr, Nd or a noble gas.", "properties": {"valence offset": {"bar": "missed, with a mean error in a change of 0.92 eV, against a bar of 0.35 and 1.76 for predicting no change", "least_change_taken_as_resolved": "0.95 eV"}, "conduction offset": {"bar": "missed, with a mean error in a change of 0.70 eV, against a bar of 0.35 and 1.42 for predicting no change", "least_change_taken_as_resolved": "0.95 eV"}}}, "known_limit": "Where our DFT code holds a lanthanide's 4f shell in the core, it uses pslibrary's PAW files with an added f projector. That projector was set by agreement with VASP, so a repeat in VASP isn't wholly independent. Our DFT code often warns that a k-mesh, which is shifted off Γ, lacks the crystal's symmetry. For 107 bulk crystals with that warning, the HSE06 gaps were within 0.1 eV of VASP's. Its effect on the slabs is untested.", "warnings": ["The 4f electrons of Dy are held in the core, as for a trivalent atom, by pslibrary's PAW files with an added f projector that was set by agreement with VASP.", "Only those faces of Dy₂O₃ that have small cells were tried, so it may have one of lower energy.", "Nothing tests how far the two crystals would react in time, or whether this interface could be grown. Other faces, endings or oxygen contents can give very different values."], "caution": "Some of these results are doubtful; see the notes after them.", "substrate": {"formula": "GaN", "space_group": "F-43m", "lattice_lengths_A": [4.497, 4.497, 4.497], "face": "(110)", "cells_in_the_ending": 1, "outer_planes_before_relaxing": "GaN, GaN at 1.6 Å", "on_the_relaxed_bare_face": "each element's outermost atom lies at a depth of 0.0 Å for N and 0.2 Å for Ga", "hse06_gap_eV": 3.0, "r2scan_rvv10_gap_without_spin_orbit_coupling_eV": 2.14, "spin_orbit_coupling_included": true, "bare_ionisation_energy_eV": 6.67, "bare_electron_affinity_eV": 3.66}, "film": {"formula": "Dy2O3", "space_group": "Ia-3", "lattice_lengths_A": [10.57, 10.57, 10.57], "face": "(110)", "cells_in_the_ending": 1, "outer_planes_before_relaxing": "DyO₃, Dy₃O₂ at 0.4 Å, O at 0.6 Å, Dy₃O₃ at 2.1 Å", "on_the_relaxed_bare_face": "each element's outermost atom lies at a depth of 0.0 Å for O and 0.2 Å for Dy", "note": "The lattice lengths are the unstrained crystal's, and the bare levels the strained film's.", "hse06_gap_eV": 5.49, "r2scan_rvv10_gap_without_spin_orbit_coupling_eV": 4.43, "spin_orbit_coupling_included": true, "bare_ionisation_energy_eV": 6.13, "bare_electron_affinity_eV": 0.64}, "fit": "1 cell of Dy₂O₃(110) on 6 of GaN(110), with [1-11] along [1-1-4], in 85.8 Å² and 244 atoms; the film is strained by +4.2% and +4.2% in the plane and −3.0% along its normal", "values": {"valence_offset_eV": -1.73, "conduction_offset_eV": 0.76, "work_of_separation_J_per_m2": 1.68, "shortest_distance_across_A": 1.88, "interface_dipole_eV": -2.26, "alignment": "straddling (type I), with the lower conduction edge in GaN and the higher valence edge in GaN"}, "standard_errors": {}, "definitions": {"valence_offset_eV": "The film's valence edge less the substrate's.", "conduction_offset_eV": "The film's conduction edge less the substrate's.", "work_of_separation_J_per_m2": "The energy to part the interface into two relaxed slabs, with the film still strained.", "shortest_distance_across_A": "The shortest distance between an atom of the substrate and one of the film.", "interface_dipole_eV": "How far joining raises the film's levels against the substrate's, from where a common vacuum level puts them."}, "search": ["the learned potential PET-MAD, with D3's dispersion, relaxed 64 placings of 2 pairs of endings, and has a work of separation of 1.62 J/m² for this one", "GaN ends, before relaxing and in one cell of its face, in GaN, GaN at 1.6 Å", "Dy₂O₃ ends, before relaxing and in one cell of its face, in DyO₃, Dy₃O₂ at 0.4 Å, O at 0.6 Å, Dy₃O₃ at 2.1 Å", "the potential has no spin, and was given Y in place of Dy"], "other_endings": ["in the same DFT with Dy₂O₃ ending in Dy₃O₃, DyO₃ at 0.4 Å, DyO₃ at 1.9 Å, Dy₃O₂ at 2.2 Å, which ranks 0.16 J/m² behind: valence offset −1.44 eV, conduction offset +1.05 eV, dipole −2.13 eV and work of separation 1.53 J/m², with a bare ionisation energy of 5.97 eV for Dy₂O₃ and O–Ga nearest across (its joined cell's furthest atom, of O, moved 1.43 Å; less sure, for a rearranged joined cell)"], "bonding": "shortest distance across 1.88 Å (O–Ga, the film's atom first); contacts within 1.17 times their covalent radii and 0.7 Å of both atoms' shortest: O–Ga 5.8 per nm² at 1.88–2.05 Å, Dy–N 7.0 per nm² at 2.20–3.06 Å", "structure": {"cell_A": [[3.18, 8.993, 0.0], [-9.539, 0.0, 0.0], [0.0, 0.0, 50.4]], "symbols": "Ga N Ga N Ga N Ga N Ga N Ga N Ga N Ga N Ga N Ga N Ga N Ga N Ga N Ga N Ga N Ga N Ga N Ga N Ga N Ga N Ga N Ga N Ga N Ga N Ga N Ga N Ga N Ga N Ga N Ga N Ga N Ga N Ga N Ga N Ga N Ga N Ga N Ga N Ga N Ga N Ga N Ga N Ga N Ga N Ga N Ga N Ga N Ga N Ga N Ga N Ga N Ga N Ga N Ga N Ga N Ga N Ga N Ga N Ga N Ga N Ga N Ga N Ga N Ga N Ga N Ga N Ga N Ga N Ga N Ga N Ga N Ga N Dy O O O Dy Dy O O O Dy O Dy O O Dy Dy O O Dy O Dy O O O Dy Dy O O O Dy O Dy O O Dy Dy O O Dy O Dy O O O Dy Dy O O O Dy O Dy O O Dy Dy O O Dy O Dy O O O Dy Dy O O O Dy O Dy O O Dy Dy O O Dy O Dy O O O Dy Dy O O O Dy O Dy O O Dy Dy O O Dy O", "substrate_atoms": 144, "positions_from_the_learned_potential_A": [[-4.77, 2.47, 7.57], [-3.18, 3.36, 7.34], [-6.36, 0.02, 8.9], [-4.77, 1.12, 8.94], [-4.77, 2.26, 10.55], [-6.36, 3.38, 10.52], [-6.36, 0.0, 12.11], [-4.77, 1.12, 12.11], [-4.77, 2.25, 13.7], [-6.36, 3.37, 13.7], [-3.18, 0.0, 15.29], [-4.77, 1.12, 15.29], [-4.77, 2.25, 16.88], [-3.18, 3.37, 16.88], [-6.36, 0.0, 18.47], [-4.77, 1.12, 18.47], [-4.78, 2.25, 20.06], [-6.37, 3.39, 20.06], [-3.19, 8.98, 21.65], [-4.8, 1.15, 21.66], [-4.84, 2.3, 23.27], [-6.42, 3.42, 23.21], [-3.13, 8.99, 24.79], [-4.89, 1.33, 24.91], [-4.77, 6.96, 7.57], [-3.18, 7.86, 7.34], [-6.36, 4.51, 8.9], [-4.77, 5.61, 8.94], [-4.77, 6.75, 10.55], [-6.36, 7.88, 10.52], [-6.36, 4.5, 12.11], [-4.77, 5.62, 12.11], [-4.77, 6.74, 13.7], [-6.36, 7.87, 13.7], [-3.18, 4.5, 15.29], [-4.77, 5.62, 15.29], [-4.77, 6.74, 16.88], [-3.18, 7.87, 16.88], [-6.36, 4.5, 18.47], [-4.77, 5.62, 18.47], [-4.76, 6.73, 20.09], [-6.35, 7.85, 20.06], [-6.37, 4.53, 21.63], [-4.75, 5.6, 21.69], [-4.74, 6.64, 23.39], [-6.31, 7.81, 23.24], [-6.51, 4.57, 24.76], [-4.75, 5.36, 24.97], [-1.59, 2.47, 7.57], [0.0, 3.36, 7.34], [-3.18, 0.02, 8.9], [-1.59, 1.12, 8.94], [-1.59, 2.26, 10.55], [-3.18, 3.38, 10.52], [-3.18, 0.0, 12.11], [-1.59, 1.12, 12.11], [-1.59, 2.25, 13.7], [-3.18, 3.37, 13.7], [-0.0, 0.0, 15.29], [-1.59, 1.12, 15.29], [-1.59, 2.25, 16.88], [-0.0, 3.37, 16.88], [-3.18, 0.0, 18.47], [-1.59, 1.12, 18.47], [-1.58, 2.23, 20.07], [-3.18, 3.36, 20.05], [-3.19, 0.05, 21.63], [-1.56, 1.11, 21.66], [-1.57, 2.15, 23.33], [-3.15, 3.29, 23.21], [-3.35, 0.25, 24.78], [-1.59, 1.0, 24.9], [-1.59, 6.96, 7.57], [0.0, 7.86, 7.34], [-3.18, 4.51, 8.9], [-1.59, 5.61, 8.94], [-1.59, 6.75, 10.55], [-3.18, 7.88, 10.52], [-3.18, 4.5, 12.11], [-1.59, 5.62, 12.11], [-1.59, 6.74, 13.7], [-3.18, 7.87, 13.7], [-0.0, 4.5, 15.29], [-1.59, 5.62, 15.29], [-1.59, 6.74, 16.88], [-0.0, 7.87, 16.88], [-3.18, 4.5, 18.47], [-1.59, 5.62, 18.47], [-1.59, 6.76, 20.03], [-3.18, 7.87, 20.06], [-3.17, 4.47, 21.64], [-1.59, 5.61, 21.59], [-1.58, 6.8, 23.13], [-3.19, 7.83, 23.24], [-3.05, 4.46, 24.7], [-1.56, 5.6, 24.6], [-7.95, 2.47, 7.57], [-6.36, 3.36, 7.34], [0.0, 0.02, 8.9], [-7.95, 1.12, 8.94], [-7.95, 2.26, 10.55], [0.0, 3.38, 10.52], [0.0, 0.0, 12.11], [-7.95, 1.12, 12.11], [-7.95, 2.25, 13.7], [0.0, 3.37, 13.7], [-6.36, 0.0, 15.29], [-7.95, 1.12, 15.29], [-7.95, 2.25, 16.88], [-6.36, 3.37, 16.88], [0.0, 0.0, 18.47], [-7.95, 1.12, 18.47], [-7.94, 2.25, 20.04], [0.0, 3.36, 20.04], [-6.33, 8.97, 21.64], [-7.95, 1.12, 21.6], [-7.93, 2.23, 23.18], [0.01, 3.34, 23.23], [-9.5, 0.03, 24.74], [-7.93, 1.07, 24.65], [1.59, 6.96, 7.57], [-6.36, 7.86, 7.34], [0.0, 4.51, 8.9], [1.59, 5.61, 8.94], [1.59, 6.75, 10.55], [0.0, 7.88, 10.52], [0.0, 4.5, 12.11], [1.59, 5.62, 12.11], [1.59, 6.74, 13.7], [-0.0, 7.87, 13.7], [-6.36, 4.5, 15.29], [1.59, 5.62, 15.29], [1.59, 6.74, 16.88], [-6.36, 7.87, 16.88], [0.0, 4.5, 18.47], [1.59, 5.62, 18.47], [1.58, 6.76, 20.05], [-0.01, 7.89, 20.06], [-0.01, 4.49, 21.6], [1.56, 5.65, 21.64], [1.57, 6.85, 23.19], [-0.04, 7.95, 23.23], [0.08, 4.76, 24.48], [1.59, 5.8, 24.82], [-1.82, 2.36, 42.93], [-5.65, 5.4, 42.97], [-2.19, 6.99, 43.06], [-4.05, 2.37, 42.89], [-4.58, 0.11, 42.77], [-7.67, 4.55, 42.77], [-6.71, 0.42, 42.62], [-2.18, 0.3, 42.7], [0.41, 2.81, 42.79], [-4.37, 7.27, 42.63], [0.8, 5.91, 41.52], [-4.56, 3.95, 41.47], [-2.16, 3.79, 41.35], [-5.85, 8.41, 41.21], [-7.98, 1.49, 41.24], [-1.54, 6.03, 41.19], [-6.86, 3.6, 41.05], [-0.95, 8.23, 40.82], [1.44, 8.09, 40.92], [-3.82, 6.19, 40.82], [1.36, 4.74, 39.48], [-6.84, 0.42, 39.45], [-4.18, 2.85, 39.5], [0.5, 2.54, 39.34], [-1.77, 2.94, 39.28], [-4.96, 7.5, 39.29], [-2.12, 0.67, 39.26], [-0.83, 5.15, 39.14], [2.29, 6.85, 39.13], [-4.55, 0.61, 39.09], [-4.1, 6.03, 37.8], [-7.7, 1.69, 37.71], [-7.06, 3.99, 37.72], [-0.75, 7.96, 37.59], [-4.76, 3.8, 37.49], [1.59, 8.3, 37.49], [-5.6, 8.63, 37.4], [-2.47, 3.61, 37.27], [-1.83, 5.91, 37.28], [-5.43, 1.58, 37.19], [-4.99, 7.01, 35.9], [-2.28, 0.73, 35.85], [-8.66, 2.44, 35.85], [2.15, 6.94, 35.73], [-7.76, 4.66, 35.68], [-4.55, 0.12, 35.68], [-0.49, 5.07, 35.64], [-5.37, 4.78, 35.51], [-2.7, 7.19, 35.51], [-1.36, 2.83, 35.47], [-5.63, 1.44, 34.18], [1.8, 8.49, 34.09], [-5.35, 8.32, 34.1], [-2.68, 3.95, 33.97], [-1.59, 6.05, 33.87], [-7.95, 1.55, 33.87], [-0.49, 8.15, 33.77], [-7.36, 3.79, 33.64], [-4.98, 3.61, 33.65], [-0.73, 1.67, 33.56], [-4.99, 0.28, 32.27], [-0.47, 4.92, 32.23], [2.2, 7.32, 32.23], [-2.68, 7.03, 32.1], [-4.95, 7.44, 32.06], [-1.8, 2.99, 32.06], [-5.32, 5.16, 32.01], [-7.23, 0.66, 31.89], [-4.08, 2.38, 31.89], [-7.72, 5.09, 31.85], [-0.99, 1.55, 30.51], [-1.34, 6.18, 30.45], [-0.76, 8.47, 30.43], [-7.13, 3.48, 30.32], [1.54, 8.31, 30.3], [-4.74, 3.82, 30.26], [-2.43, 4.1, 30.08], [-5.68, 8.12, 29.97], [-8.25, 1.43, 30.11], [1.0, 6.08, 30.0], [-1.86, 2.44, 28.53], [-5.44, 5.17, 28.42], [-2.48, 6.96, 28.72], [-4.23, 2.33, 28.54], [-4.64, 0.12, 28.34], [-7.83, 4.56, 28.44], [-6.91, 0.69, 28.52], [-2.21, 0.18, 28.31], [0.39, 2.69, 28.25], [-4.6, 7.44, 28.09], [0.3, 5.84, 27.43], [-4.76, 3.69, 26.9], [-2.62, 4.01, 26.64], [-6.06, 8.44, 26.64], [-7.95, 1.56, 26.8], [-1.73, 6.24, 26.74], [-6.93, 3.55, 26.44], [-0.59, 8.17, 26.31], [1.39, 7.61, 26.73], [-3.24, 8.0, 26.38]], "relaxed_positions_A": [[-4.77, 2.47, 7.57], [-3.18, 3.36, 7.34], [-6.36, 0.02, 8.9], [-4.77, 1.12, 8.94], [-4.77, 2.26, 10.55], [-6.36, 3.38, 10.52], [-6.36, 0.0, 12.11], [-4.77, 1.12, 12.11], [-4.77, 2.25, 13.7], [-6.36, 3.37, 13.7], [-3.18, 0.0, 15.29], [-4.77, 1.12, 15.29], [-4.77, 2.25, 16.88], [-3.18, 3.37, 16.88], [-6.36, 0.0, 18.47], [-4.77, 1.12, 18.47], [-4.78, 2.25, 20.07], [-6.36, 3.39, 20.06], [-3.19, 8.98, 21.66], [-4.8, 1.15, 21.67], [-4.83, 2.31, 23.27], [-6.42, 3.43, 23.21], [-3.12, 9.01, 24.8], [-4.89, 1.35, 24.92], [-4.77, 6.96, 7.57], [-3.18, 7.86, 7.34], [-6.36, 4.51, 8.9], [-4.77, 5.61, 8.94], [-4.77, 6.75, 10.55], [-6.36, 7.88, 10.52], [-6.36, 4.5, 12.11], [-4.77, 5.62, 12.11], [-4.77, 6.74, 13.7], [-6.36, 7.87, 13.7], [-3.18, 4.5, 15.29], [-4.77, 5.62, 15.29], [-4.77, 6.74, 16.88], [-3.18, 7.87, 16.88], [-6.36, 4.5, 18.47], [-4.77, 5.62, 18.47], [-4.76, 6.73, 20.09], [-6.35, 7.85, 20.06], [-6.37, 4.54, 21.63], [-4.75, 5.6, 21.7], [-4.74, 6.64, 23.39], [-6.3, 7.8, 23.25], [-6.51, 4.59, 24.75], [-4.75, 5.36, 24.98], [-1.59, 2.47, 7.57], [0.0, 3.36, 7.34], [-3.18, 0.02, 8.9], [-1.59, 1.12, 8.94], [-1.59, 2.26, 10.55], [-3.18, 3.38, 10.52], [-3.18, 0.0, 12.11], [-1.59, 1.12, 12.11], [-1.59, 2.25, 13.7], [-3.18, 3.37, 13.7], [0.0, 0.0, 15.29], [-1.59, 1.12, 15.29], [-1.59, 2.25, 16.88], [0.0, 3.37, 16.88], [-3.18, 0.0, 18.47], [-1.59, 1.12, 18.47], [-1.58, 2.23, 20.07], [-3.18, 3.36, 20.06], [-3.19, 0.05, 21.64], [-1.55, 1.11, 21.66], [-1.56, 2.15, 23.33], [-3.14, 3.29, 23.22], [-3.35, 0.25, 24.77], [-1.59, 0.99, 24.91], [-1.59, 6.96, 7.57], [0.0, 7.86, 7.34], [-3.18, 4.51, 8.9], [-1.59, 5.61, 8.94], [-1.59, 6.75, 10.55], [-3.18, 7.88, 10.52], [-3.18, 4.5, 12.11], [-1.59, 5.62, 12.11], [-1.59, 6.74, 13.7], [-3.18, 7.87, 13.7], [0.0, 4.5, 15.29], [-1.59, 5.62, 15.29], [-1.59, 6.74, 16.88], [0.0, 7.87, 16.88], [-3.18, 4.5, 18.47], [-1.59, 5.62, 18.47], [-1.59, 6.76, 20.04], [-3.18, 7.87, 20.06], [-3.16, 4.47, 21.64], [-1.59, 5.62, 21.6], [-1.58, 6.81, 23.14], [-3.19, 7.83, 23.25], [-3.04, 4.46, 24.7], [-1.55, 5.6, 24.6], [-7.95, 2.47, 7.57], [-6.36, 3.36, 7.34], [0.0, 0.02, 8.9], [-7.95, 1.12, 8.94], [-7.95, 2.26, 10.55], [0.0, 3.38, 10.52], [0.0, 0.0, 12.11], [-7.95, 1.12, 12.11], [-7.95, 2.25, 13.7], [0.0, 3.37, 13.7], [-6.36, 0.0, 15.29], [-7.95, 1.12, 15.29], [-7.95, 2.25, 16.88], [-6.36, 3.37, 16.88], [0.0, 0.0, 18.47], [-7.95, 1.12, 18.47], [-7.94, 2.25, 20.05], [0.0, 3.36, 20.05], [-6.33, 8.97, 21.65], [-7.95, 1.12, 21.61], [-7.93, 2.24, 23.19], [0.01, 3.34, 23.24], [-9.49, 0.03, 24.75], [-7.93, 1.07, 24.66], [1.59, 6.96, 7.57], [-6.36, 7.86, 7.34], [0.0, 4.51, 8.9], [1.59, 5.61, 8.94], [1.59, 6.75, 10.55], [0.0, 7.88, 10.52], [0.0, 4.5, 12.11], [1.59, 5.62, 12.11], [1.59, 6.74, 13.7], [0.0, 7.87, 13.7], [-6.36, 4.5, 15.29], [1.59, 5.62, 15.29], [1.59, 6.74, 16.88], [-6.36, 7.87, 16.88], [0.0, 4.5, 18.47], [1.59, 5.62, 18.47], [1.58, 6.76, 20.05], [-0.01, 7.89, 20.06], [-0.01, 4.5, 21.61], [1.56, 5.65, 21.64], [1.57, 6.85, 23.2], [-0.04, 7.96, 23.23], [0.08, 4.75, 24.51], [1.58, 5.81, 24.83], [-1.82, 2.36, 42.9], [-5.65, 5.41, 42.93], [-2.19, 7.0, 43.03], [-4.05, 2.38, 42.85], [-4.58, 0.12, 42.73], [-7.67, 4.56, 42.74], [-6.71, 0.42, 42.59], [-2.18, 0.3, 42.67], [0.42, 2.81, 42.76], [-4.37, 7.28, 42.6], [0.8, 5.91, 41.48], [-4.55, 3.96, 41.43], [-2.15, 3.8, 41.31], [-5.84, 8.42, 41.18], [-7.98, 1.49, 41.21], [-1.54, 6.04, 41.16], [-6.86, 3.61, 41.01], [-0.95, 8.24, 40.78], [1.44, 8.1, 40.89], [-3.82, 6.19, 40.79], [1.36, 4.75, 39.45], [-6.84, 0.43, 39.42], [-4.18, 2.86, 39.46], [0.5, 2.55, 39.31], [-1.77, 2.95, 39.25], [-4.96, 7.51, 39.26], [-2.12, 0.68, 39.22], [-0.83, 5.16, 39.1], [2.29, 6.86, 39.09], [-4.55, 0.61, 39.05], [-4.1, 6.03, 37.77], [-7.69, 1.7, 37.68], [-7.06, 4.0, 37.69], [-0.75, 7.97, 37.56], [-4.76, 3.81, 37.46], [1.59, 8.31, 37.46], [-5.6, 8.64, 37.36], [-2.47, 3.62, 37.23], [-1.83, 5.92, 37.24], [-5.43, 1.59, 37.15], [-4.98, 7.01, 35.86], [-2.28, 0.74, 35.82], [-8.66, 2.45, 35.82], [2.15, 6.95, 35.69], [-7.76, 4.66, 35.65], [-4.55, 0.12, 35.65], [-0.49, 5.08, 35.6], [-5.37, 4.79, 35.48], [-2.7, 7.19, 35.48], [-1.36, 2.84, 35.43], [-5.63, 1.45, 34.15], [1.8, 8.5, 34.05], [-5.35, 8.32, 34.06], [-2.68, 3.96, 33.93], [-1.58, 6.06, 33.84], [-7.94, 1.56, 33.84], [-0.49, 8.16, 33.74], [-7.36, 3.79, 33.61], [-4.97, 3.62, 33.62], [-0.72, 1.67, 33.53], [-4.99, 0.28, 32.24], [-0.47, 4.92, 32.19], [2.2, 7.33, 32.19], [-2.68, 7.04, 32.07], [-4.95, 7.45, 32.03], [-1.8, 3.0, 32.02], [-5.32, 5.17, 31.98], [-7.23, 0.67, 31.86], [-4.08, 2.38, 31.85], [-7.72, 5.1, 31.81], [-1.0, 1.56, 30.48], [-1.33, 6.19, 30.41], [-0.77, 8.47, 30.4], [-7.14, 3.49, 30.31], [1.53, 8.33, 30.27], [-4.74, 3.83, 30.22], [-2.43, 4.1, 30.07], [-5.69, 8.14, 29.97], [-8.26, 1.45, 30.1], [1.0, 6.1, 29.98], [-1.87, 2.45, 28.51], [-5.45, 5.17, 28.41], [-2.51, 6.96, 28.73], [-4.25, 2.34, 28.53], [-4.65, 0.12, 28.3], [-7.84, 4.56, 28.42], [-6.91, 0.7, 28.54], [-2.23, 0.2, 28.29], [0.38, 2.71, 28.24], [-4.61, 7.44, 28.1], [0.27, 5.86, 27.44], [-4.77, 3.69, 26.89], [-2.61, 4.01, 26.65], [-6.06, 8.45, 26.66], [-7.94, 1.56, 26.81], [-1.75, 6.25, 26.75], [-6.95, 3.56, 26.45], [-0.59, 8.17, 26.31], [1.39, 7.61, 26.72], [-3.22, 8.07, 26.42]], "largest_force_eV_per_A": 0.047}, "notes_on_the_results": {"warnings": ["In the slab of Dy₂O₃, the elements' potentials have shifted from the bulk's by amounts that differ by 0.36 eV, and their mean places its edges.", "The joined cell has rearranged, moving an atom of O in Dy₂O₃ by 2.0 Å, and another search could end elsewhere."]}, "run_times": ["structure search with the learned potential PET-MAD and D3 (244 atoms): 914 s on 16 vCPUs (AMD EPYC).", "r²SCAN+rVV10 potentials and edges of a bulk crystal in our DFT code, 2 runs (2 to 40 atoms): 6 to 9 s each on 16 vCPUs (AMD EPYC).", "HSE06 band edges of a bulk crystal in our DFT code (2 atoms): 4 s on 16 vCPUs (AMD EPYC).", "HSE06 band edges of a bulk crystal in our DFT code (40 atoms): 116 s on 60 vCPUs (AMD EPYC).", "r²SCAN+rVV10 relaxation of a slab in our DFT code, 5 runs (100 to 244 atoms): 66 to 794 s each on 16 vCPUs (AMD EPYC).", "r²SCAN+rVV10 single point of a slab in our DFT code, 2 runs (244 atoms): 566 to 663 s each on 60 vCPUs (AMD EPYC, Intel Xeon).", "r²SCAN+rVV10 single point of a slab in our DFT code, 3 runs (100 to 144 atoms): 84 to 158 s each on 16 vCPUs (AMD EPYC, Intel Xeon)."]}